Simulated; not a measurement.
{"material": "Pbam Pb₃O₄(100) on P4mm BaTiO₃(110)", "family": "junctions of semiconductors and insulators", "design": {"substrate": "BaTiO3", "film": "Pb3O4", "fit": 1}, "method": "One abrupt interface between two stoichiometric slabs in vacuum, at 0 K, with the film strained to the substrate. Indices are on the axes of each space group's standard setting. Each crystal was relaxed beforehand in r²SCAN+rVV10 in VASP. The learned potential PET-MAD ranked its faces and endings, and with D3 chose the arrangement, and but for magnetic metals and some other magnets set the film's thinning and inner displacements and each slab's far face, which DFT holds as they are. r²SCAN+rVV10 in our DFT code (PAW, 480 eV, dipole correction) relaxed up to 6 Å on each side of the interface, and the same atoms of each slab alone, for up to three pairs of endings. The values are those of the pair with the highest work of separation less the cost of its two cuts, which is the potential's less what the bare slabs gain in DFT. Band edges are those of the unstrained bulk crystals in HSE06, plus any spin–orbit shift from r²SCAN in VASP, lined up by the atoms' potentials in each slab's middle, and followed to the interface along any field there.", "check_against_measurements": {"summary": "The valence offsets were compared with published measurements on 103 pairs, whatever face was measured, and the conduction offsets on 40, many of them derived from measured gaps. They were 0.91 and 0.93 eV off (root mean square). Half of the valence offsets were within 0.38 eV, but 19 missed by over 1 eV, and the worst by 3.9 eV. Sorted afterwards, those with a face that is said to be made neutral by a partly filled plane, or with a warning of a field, did no better than predicting no change, and those with a gap of over 6 eV were about 1.2 eV off. The work and the dipole are unchecked. About a fifth of the library was added after this comparison: most of its magnets, ordered alloys and semimetals, every crystal of over 24 atoms, and those with Pr, Nd or a noble gas.", "properties": {"valence offset": {"bar": "missed, with a mean error in a change of 0.92 eV, against a bar of 0.35 and 1.76 for predicting no change", "least_change_taken_as_resolved": "0.95 eV"}, "conduction offset": {"bar": "missed, with a mean error in a change of 0.70 eV, against a bar of 0.35 and 1.42 for predicting no change", "least_change_taken_as_resolved": "0.95 eV"}}}, "warnings": ["Nothing tests how far the two crystals would react in time, or whether this interface could be grown. Other faces, endings or oxygen contents can give very different values."], "caution": "Some of these results are doubtful; see the notes after them.", "substrate": {"formula": "BaTiO3", "space_group": "P4mm", "lattice_lengths_A": [3.976, 3.976, 4.038], "face": "(110)", "cells_in_the_ending": 1, "outer_planes_before_relaxing": "O, BaTiO at 1.4 Å, O₂ at 2.8 Å (the cut goes through a plane of O₂, and leaves it partly filled, with O)", "on_the_relaxed_bare_face": "each element's outermost atom lies at a depth of 0.0 Å for O, 1.0 Å for Ba and 1.2 Å for Ti", "hse06_gap_eV": 3.28, "r2scan_rvv10_gap_without_spin_orbit_coupling_eV": 2.21, "spin_orbit_coupling_included": true, "bare_ionisation_energy_eV": 6.91, "bare_electron_affinity_eV": 3.62}, "film": {"formula": "Pb3O4", "space_group": "Pbam", "lattice_lengths_A": [6.808, 9.883, 3.439], "face": "(100)", "cells_in_the_ending": 1, "outer_planes_before_relaxing": "O₂, Pb₃ at 1.1 Å, O₂ at 2.2 Å", "on_the_relaxed_bare_face": "each element's outermost atom lies at a depth of 0.0 Å for O and 0.9 Å for Pb", "note": "The lattice lengths are the unstrained crystal's, and the bare levels the strained film's.", "hse06_gap_eV": 1.74, "r2scan_rvv10_gap_without_spin_orbit_coupling_eV": 1.23, "spin_orbit_coupling_included": true, "bare_ionisation_energy_eV": 6.43, "bare_electron_affinity_eV": 4.69}, "fit": "2 cells of Pb₃O₄(100) on 3 of BaTiO₃(110), with [001] along [1-11], in 68.1 Å² and 203 atoms; the film is strained by +1.0% and −0.8% in the plane and +0.0% along its normal", "values": {"valence_offset_eV": 0.56, "conduction_offset_eV": -0.98, "work_of_separation_J_per_m2": 1.04, "shortest_distance_across_A": 2.01, "interface_dipole_eV": 0.09, "alignment": "straddling (type I), with the lower conduction edge in Pb₃O₄ and the higher valence edge in Pb₃O₄"}, "standard_errors": {}, "definitions": {"valence_offset_eV": "The film's valence edge less the substrate's.", "conduction_offset_eV": "The film's conduction edge less the substrate's.", "work_of_separation_J_per_m2": "The energy to part the interface into two relaxed slabs, with the film still strained.", "shortest_distance_across_A": "The shortest distance between an atom of the substrate and one of the film.", "interface_dipole_eV": "How far joining raises the film's levels against the substrate's, from where a common vacuum level puts them."}, "search": ["the learned potential PET-MAD, with D3's dispersion, relaxed 32 placings, and has a work of separation of 1.17 J/m² for this one", "BaTiO₃ ends, before relaxing and in one cell of its face, in O, BaTiO at 1.4 Å, O₂ at 2.8 Å (the cut goes through a plane of O₂, and leaves it partly filled, with O)", "Pb₃O₄ ends, before relaxing and in one cell of its face, in O₂, Pb₃ at 1.1 Å, O₂ at 2.2 Å"], "other_endings": [], "bonding": "shortest distance across 2.01 Å (O–Ti, the film's atom first); contacts within 1.17 times their covalent radii and 0.7 Å of both atoms' shortest: O–Ti 2.9 per nm² at 2.01 Å, Pb–O 4.4 per nm² at 2.11–2.37 Å, O–Ba 2.9 per nm² at 2.61–2.69 Å, Pb–Ba 1.5 per nm² at 3.60 Å", "structure": {"cell_A": [[4.038, 5.623, 0.0], [-8.076, 5.623, 0.0], [0.0, 0.0, 56.0]], "symbols": "O Ba Ti O O O Ba Ti O O O Ba Ti O O O Ba Ti O O O Ba Ti O O O Ba Ti O O O Ba Ti O O O Ba Ti O O O Ba Ti O O O Ba Ti O O O Ba Ti O O O Ba Ti O O O Ba Ti O O O Ba Ti O O O Ba Ti O O O Ba Ti O O O Ba Ti O O O Ba Ti O O O Ba Ti O O O Ba Ti O O O Ba Ti O O O O Pb Pb Pb O O O O Pb Pb Pb O O O O Pb Pb Pb O O O O Pb Pb Pb O O O O Pb Pb Pb O O O O Pb Pb Pb O O O O Pb Pb Pb O O O O Pb Pb Pb O O O O Pb Pb Pb O O O O Pb Pb Pb O O O O Pb Pb Pb O O O O Pb Pb Pb O O O O Pb Pb Pb O O O O Pb Pb Pb O O", "substrate_atoms": 105, "positions_from_the_learned_potential_A": [[-2.06, 7.02, 6.55], [-4.04, 5.62, 7.57], [-1.98, 8.22, 7.81], [-4.11, 2.93, 7.73], [-6.12, 4.35, 9.05], [-2.05, 7.08, 9.22], [-4.02, 8.41, 10.57], [-1.93, 5.54, 10.52], [-0.09, 5.61, 10.52], [-2.06, 7.03, 11.95], [-2.06, 9.84, 11.95], [-4.03, 5.62, 13.36], [-1.95, 8.43, 13.36], [-0.08, 8.43, 13.36], [-2.06, 9.84, 14.76], [-2.06, 7.03, 14.76], [-4.03, 8.43, 16.17], [-1.95, 5.62, 16.17], [-0.08, 5.62, 16.17], [-2.06, 7.03, 17.57], [-2.06, 9.84, 17.57], [-4.03, 5.62, 18.98], [-1.95, 8.43, 18.98], [-0.08, 8.43, 18.98], [-2.07, 9.86, 20.38], [-2.08, 7.08, 20.32], [-4.0, 8.44, 21.78], [-1.94, 5.63, 21.86], [-0.08, 5.64, 21.76], [-2.08, 7.06, 23.12], [-6.08, 4.29, 23.21], [-3.96, 5.67, 24.6], [-1.82, 8.46, 24.69], [-0.02, 8.41, 24.44], [-1.9, 7.01, 25.8], [-6.1, 7.02, 6.55], [-4.04, 11.24, 7.57], [-6.02, 8.22, 7.81], [-4.11, 8.55, 7.73], [1.96, 4.35, 9.05], [-6.09, 7.08, 9.22], [0.02, 2.79, 10.57], [-5.97, 5.54, 10.52], [-4.13, 5.61, 10.52], [-6.1, 7.03, 11.95], [1.97, 4.22, 11.95], [-8.06, 5.62, 13.36], [-5.99, 8.43, 13.36], [-4.12, 8.43, 13.36], [1.97, 4.22, 14.76], [-6.1, 7.03, 14.76], [0.01, 2.81, 16.17], [-5.99, 5.62, 16.17], [-4.12, 5.62, 16.17], [-6.1, 7.03, 17.57], [1.97, 4.22, 17.57], [-8.06, 5.62, 18.98], [-5.99, 8.43, 18.98], [-4.12, 8.43, 18.98], [1.98, 4.2, 20.39], [-6.12, 7.04, 20.36], [-0.03, 2.83, 21.78], [-5.97, 5.56, 21.75], [-4.14, 5.65, 21.75], [-6.1, 7.05, 23.17], [1.94, 4.29, 23.29], [-7.99, 5.62, 24.66], [-5.99, 8.31, 24.46], [-4.17, 8.54, 24.65], [-6.33, 7.31, 25.92], [1.97, 7.02, 6.55], [-0.0, 5.62, 7.57], [-1.98, 2.59, 7.81], [-0.07, 2.93, 7.73], [-2.08, 4.35, 9.05], [-2.05, 1.46, 9.22], [0.02, 8.41, 10.57], [2.1, 5.54, 10.52], [3.95, 5.61, 10.52], [1.97, 7.03, 11.95], [-2.06, 4.22, 11.95], [0.01, 5.62, 13.36], [-1.95, 2.81, 13.36], [-0.08, 2.81, 13.36], [-2.06, 4.22, 14.76], [1.97, 7.03, 14.76], [-4.03, 2.81, 16.17], [2.09, 5.62, 16.17], [3.95, 5.62, 16.17], [1.97, 7.03, 17.57], [-2.06, 4.22, 17.57], [0.01, 5.62, 18.98], [-1.95, 2.81, 18.98], [-0.08, 2.81, 18.98], [-2.07, 4.21, 20.34], [1.99, 7.02, 20.36], [-4.0, 2.81, 21.78], [2.09, 5.64, 21.83], [3.95, 5.62, 21.81], [1.98, 7.02, 23.15], [-2.09, 4.32, 23.16], [-0.05, 5.59, 24.61], [-2.01, 2.62, 24.75], [-0.18, 2.92, 24.61], [2.05, 6.8, 25.87], [-2.19, 4.79, 49.45], [-5.55, 5.05, 49.41], [-0.49, 3.57, 48.41], [-3.97, 3.93, 48.54], [-5.39, 7.08, 48.43], [-2.41, 2.81, 47.41], [-3.74, 5.87, 47.36], [0.28, 3.05, 46.16], [-6.53, 5.66, 46.07], [-1.52, 4.33, 45.08], [0.0, 1.13, 45.05], [-4.54, 6.37, 45.04], [-1.57, 2.23, 44.05], [-6.34, 7.66, 43.95], [-2.31, 4.85, 42.77], [-5.61, 5.04, 42.66], [-0.53, 3.57, 41.7], [-4.05, 3.94, 41.65], [-5.56, 7.13, 41.6], [-2.49, 2.85, 40.64], [-3.76, 5.84, 40.54], [0.27, 3.04, 39.35], [-6.52, 5.66, 39.25], [-1.52, 4.32, 38.29], [-0.01, 1.13, 38.25], [-4.56, 6.38, 38.2], [-1.57, 2.23, 37.24], [-6.34, 7.66, 37.14], [-2.31, 4.85, 35.96], [-5.61, 5.04, 35.85], [-0.53, 3.57, 34.89], [-4.05, 3.94, 34.85], [-5.56, 7.13, 34.8], [-2.49, 2.85, 33.83], [-3.76, 5.84, 33.74], [0.27, 3.04, 32.55], [-6.52, 5.66, 32.45], [-1.5, 4.33, 31.33], [0.0, 1.13, 31.45], [-4.56, 6.35, 31.47], [-1.58, 2.2, 30.47], [-6.36, 7.65, 30.39], [-2.3, 4.67, 28.96], [-5.68, 5.08, 28.98], [-0.75, 3.33, 27.79], [-4.15, 4.07, 27.73], [-5.49, 7.34, 28.08], [-2.4, 3.83, 26.26], [-3.91, 6.08, 27.18], [-0.17, 7.6, 49.45], [-3.53, 7.87, 49.41], [1.52, 6.38, 48.41], [-1.95, 6.74, 48.54], [-3.37, 9.89, 48.43], [-0.39, 5.63, 47.41], [-1.72, 8.69, 47.36], [2.3, 5.86, 46.16], [-4.51, 8.47, 46.07], [0.5, 7.14, 45.08], [2.02, 3.95, 45.05], [-2.53, 9.18, 45.04], [0.45, 5.04, 44.05], [-4.33, 10.47, 43.95], [-0.29, 7.66, 42.77], [-3.59, 7.85, 42.66], [1.49, 6.38, 41.7], [-2.03, 6.75, 41.65], [-3.54, 9.94, 41.6], [-0.48, 5.66, 40.64], [-1.74, 8.66, 40.54], [2.29, 5.85, 39.35], [-4.51, 8.47, 39.25], [0.5, 7.14, 38.29], [2.01, 3.94, 38.25], [-2.54, 9.19, 38.2], [0.45, 5.04, 37.24], [-4.33, 10.47, 37.14], [-0.29, 7.66, 35.96], [-3.59, 7.85, 35.85], [1.49, 6.38, 34.89], [-2.03, 6.75, 34.85], [-3.54, 9.94, 34.8], [-0.48, 5.66, 33.83], [-1.74, 8.66, 33.74], [2.29, 5.85, 32.55], [-4.51, 8.47, 32.45], [0.56, 7.11, 31.61], [2.0, 3.93, 31.46], [-2.5, 9.15, 31.42], [0.5, 5.08, 30.38], [-4.34, 10.44, 30.31], [-0.12, 7.75, 28.55], [-3.09, 8.0, 28.99], [1.59, 6.23, 28.2], [-1.91, 6.58, 27.89], [-3.51, 9.99, 28.11], [-0.16, 5.33, 27.28], [-5.8, 4.06, 26.16]], "relaxed_positions_A": [[-2.06, 7.02, 6.55], [-4.04, 5.62, 7.57], [-1.98, 8.22, 7.81], [-4.11, 2.93, 7.73], [-6.12, 4.35, 9.05], [-2.05, 7.08, 9.22], [-4.02, 8.41, 10.57], [-1.93, 5.54, 10.52], [-0.09, 5.61, 10.52], [-2.06, 7.03, 11.95], [-2.06, 9.84, 11.95], [-4.03, 5.62, 13.36], [-1.95, 8.43, 13.36], [-0.08, 8.43, 13.36], [-2.06, 9.84, 14.76], [-2.06, 7.03, 14.76], [-4.03, 8.43, 16.17], [-1.95, 5.62, 16.17], [-0.08, 5.62, 16.17], [-2.06, 7.03, 17.57], [-2.06, 9.84, 17.57], [-4.03, 5.62, 18.98], [-1.95, 8.43, 18.98], [-0.08, 8.43, 18.98], [-2.07, 9.87, 20.4], [-2.08, 7.08, 20.35], [-4.0, 8.44, 21.79], [-1.95, 5.61, 21.83], [-0.08, 5.64, 21.78], [-2.08, 7.09, 23.16], [-6.09, 4.3, 23.25], [-3.97, 5.67, 24.6], [-1.83, 8.44, 24.64], [-0.03, 8.43, 24.45], [-1.9, 7.0, 25.8], [-6.1, 7.02, 6.55], [-4.04, 11.24, 7.57], [-6.02, 8.22, 7.81], [-4.11, 8.55, 7.73], [1.96, 4.35, 9.05], [-6.09, 7.08, 9.22], [0.02, 2.79, 10.57], [-5.97, 5.54, 10.52], [-4.13, 5.61, 10.52], [-6.1, 7.03, 11.95], [1.97, 4.22, 11.95], [-8.06, 5.62, 13.36], [-5.99, 8.43, 13.36], [-4.12, 8.43, 13.36], [1.97, 4.22, 14.76], [-6.1, 7.03, 14.76], [0.01, 2.81, 16.17], [-5.99, 5.62, 16.17], [-4.12, 5.62, 16.17], [-6.1, 7.03, 17.57], [1.97, 4.22, 17.57], [-8.06, 5.62, 18.98], [-5.99, 8.43, 18.98], [-4.12, 8.43, 18.98], [1.98, 4.21, 20.42], [-6.12, 7.04, 20.39], [-0.03, 2.83, 21.8], [-5.97, 5.58, 21.74], [-4.14, 5.65, 21.77], [-6.1, 7.06, 23.2], [1.94, 4.28, 23.31], [-8.01, 5.64, 24.63], [-5.99, 8.33, 24.48], [-4.19, 8.55, 24.7], [-6.36, 7.31, 25.96], [1.97, 7.02, 6.55], [-0.0, 5.62, 7.57], [-1.98, 2.59, 7.81], [-0.07, 2.93, 7.73], [-2.08, 4.35, 9.05], [-2.05, 1.46, 9.22], [0.02, 8.41, 10.57], [2.1, 5.54, 10.52], [3.95, 5.61, 10.52], [1.97, 7.03, 11.95], [-2.06, 4.22, 11.95], [0.01, 5.62, 13.36], [-1.95, 2.81, 13.36], [-0.08, 2.81, 13.36], [-2.06, 4.22, 14.76], [1.97, 7.03, 14.76], [-4.03, 2.81, 16.17], [2.09, 5.62, 16.17], [3.95, 5.62, 16.17], [1.97, 7.03, 17.57], [-2.06, 4.22, 17.57], [0.01, 5.62, 18.98], [-1.95, 2.81, 18.98], [-0.08, 2.81, 18.98], [-2.06, 4.22, 20.37], [1.99, 7.02, 20.39], [-4.01, 2.81, 21.77], [2.09, 5.63, 21.8], [3.95, 5.62, 21.83], [1.99, 7.03, 23.18], [-2.09, 4.33, 23.17], [-0.05, 5.6, 24.59], [-2.01, 2.62, 24.72], [-0.19, 2.94, 24.64], [2.04, 6.81, 25.89], [-2.2, 4.79, 49.45], [-5.56, 5.06, 49.41], [-0.51, 3.57, 48.4], [-3.98, 3.93, 48.54], [-5.4, 7.08, 48.43], [-2.42, 2.82, 47.41], [-3.75, 5.88, 47.35], [0.27, 3.05, 46.16], [-6.54, 5.66, 46.07], [-1.53, 4.33, 45.07], [-0.01, 1.13, 45.04], [-4.56, 6.37, 45.04], [-1.58, 2.23, 44.05], [-6.35, 7.66, 43.94], [-2.32, 4.85, 42.76], [-5.62, 5.04, 42.66], [-0.54, 3.57, 41.7], [-4.06, 3.94, 41.65], [-5.57, 7.13, 41.6], [-2.5, 2.85, 40.64], [-3.77, 5.84, 40.54], [0.26, 3.04, 39.35], [-6.53, 5.66, 39.25], [-1.53, 4.32, 38.29], [-0.02, 1.13, 38.25], [-4.57, 6.38, 38.2], [-1.58, 2.23, 37.24], [-6.35, 7.66, 37.14], [-2.32, 4.85, 35.96], [-5.62, 5.04, 35.85], [-0.54, 3.57, 34.89], [-4.06, 3.94, 34.84], [-5.57, 7.13, 34.79], [-2.5, 2.85, 33.83], [-3.77, 5.84, 33.73], [0.26, 3.04, 32.54], [-6.53, 5.66, 32.44], [-1.51, 4.33, 31.31], [-0.01, 1.13, 31.45], [-4.59, 6.37, 31.44], [-1.58, 2.2, 30.47], [-6.37, 7.64, 30.41], [-2.26, 4.67, 28.96], [-5.65, 5.07, 28.98], [-0.74, 3.3, 27.73], [-4.12, 4.06, 27.72], [-5.46, 7.35, 28.06], [-2.4, 3.85, 26.27], [-3.9, 6.08, 27.18], [-0.18, 7.6, 49.45], [-3.54, 7.87, 49.41], [1.51, 6.38, 48.4], [-1.96, 6.74, 48.54], [-3.38, 9.89, 48.43], [-0.4, 5.63, 47.41], [-1.73, 8.69, 47.35], [2.29, 5.86, 46.16], [-4.52, 8.47, 46.07], [0.49, 7.14, 45.07], [2.01, 3.95, 45.04], [-2.54, 9.18, 45.04], [0.44, 5.04, 44.05], [-4.34, 10.47, 43.94], [-0.3, 7.66, 42.76], [-3.6, 7.85, 42.66], [1.48, 6.38, 41.7], [-2.04, 6.75, 41.65], [-3.55, 9.94, 41.6], [-0.49, 5.66, 40.64], [-1.75, 8.66, 40.54], [2.28, 5.85, 39.35], [-4.52, 8.47, 39.25], [0.49, 7.14, 38.29], [2.0, 3.95, 38.25], [-2.55, 9.19, 38.2], [0.44, 5.04, 37.24], [-4.34, 10.47, 37.14], [-0.3, 7.66, 35.96], [-3.6, 7.85, 35.85], [1.48, 6.38, 34.89], [-2.04, 6.75, 34.84], [-3.55, 9.94, 34.79], [-0.49, 5.66, 33.83], [-1.75, 8.66, 33.73], [2.28, 5.85, 32.54], [-4.52, 8.47, 32.44], [0.56, 7.11, 31.57], [1.99, 3.93, 31.45], [-2.55, 9.18, 31.32], [0.49, 5.06, 30.4], [-4.34, 10.44, 30.34], [-0.09, 7.73, 28.54], [-3.06, 8.03, 28.92], [1.63, 6.21, 28.15], [-1.89, 6.57, 27.86], [-3.42, 9.99, 27.96], [-0.14, 5.31, 27.26], [-5.81, 4.04, 26.23]], "largest_force_eV_per_A": 0.056}, "notes_on_the_results": {"warnings": ["BaTiO₃'s bare levels, and so the dipole, are those of its partly filled plane, and may be far from a real surface's. So may the line-up, where the crystals hardly bond.", "The joined cell has rearranged, moving an atom of O in Pb₃O₄ by 1.3 Å, and another search could end elsewhere."]}, "run_times": ["structure search with the learned potential PET-MAD and D3 (203 atoms): 385 s on 16 vCPUs (Intel Xeon).", "r²SCAN+rVV10 potentials and edges of a bulk crystal in our DFT code, 2 runs (5 to 14 atoms): 7 to 8 s each on 16 vCPUs (AMD EPYC, Intel Xeon).", "HSE06 band edges of a bulk crystal in our DFT code, 2 runs (5 to 14 atoms): 11 to 14 s each on 16 vCPUs (Intel Xeon).", "r²SCAN+rVV10 relaxation of a slab in our DFT code, 3 runs (98 to 203 atoms): 89 to 493 s each on 16 vCPUs (AMD EPYC, Intel Xeon).", "r²SCAN+rVV10 single point of a slab in our DFT code, 3 runs (98 to 203 atoms): 52 to 302 s each on 16 vCPUs (AMD EPYC)."]}